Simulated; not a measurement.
{"material": "C2/m Ni₃Sn₄(100) on Cmcm InPO₄(001)", "family": "metals on semiconductors and insulators", "design": {"substrate": "InPO4", "film": "Ni3Sn4", "fit": 1}, "method": "One abrupt interface between two stoichiometric slabs in vacuum, at 0 K, with the film strained to the substrate. Indices are on the axes of each space group's standard setting. Each crystal was relaxed beforehand in r²SCAN+rVV10 in VASP. The learned potential PET-MAD ranked its faces and endings, and with D3 chose the arrangement, and but for magnetic metals and some other magnets set the film's thinning and inner displacements and each slab's far face, which DFT holds as they are. r²SCAN+rVV10 in our DFT code (PAW, 480 eV, dipole correction) relaxed up to 6 Å on each side of the interface, and the same atoms of each slab alone, for up to three pairs of endings. The values are those of the pair with the highest work of separation less the cost of its two cuts, which is the potential's less what the bare slabs gain in DFT. That pair's bare substrate is then looked up in a table, made once beforehand, of the slabs that this library's calculations relaxed for the same cut of that face. The lowest in the same cell and on the same k-mesh is taken, unless one on another mesh, or in a smaller cell that tiles this one, is clearly lower. Any with more paired anions is passed over. The table's slab is run as it stands, in this cell and on this k-mesh, and here it's 0.12 J/m² lower than the search's own. So the work of separation, the substrate's bare levels and the dipole are that slab's. The field that carries the joined cell's band edges to the interface is still fitted with the search's own slab. That pair's bare film is then compared, by its shape, with a table, made once beforehand, of the substrates that this library's calculations relaxed for the same cut of its face. Here the most like of them lies clearly above the lowest in a cell that tiles this one, of those with no more paired anions. So the film is also started from that lowest slab, strained to fit, and relaxed and run in the same way as the search's. It ends 0.36 J/m² lower, so the work of separation, the film's bare levels and the dipole are that film's. Band edges are those of the unstrained bulk crystals in HSE06, plus any spin–orbit shift, lined up by the atoms' potentials in each slab's middle, and followed to the interface along any field there. The spin–orbit shifts of InPO₄ are from r²SCAN in VASP.", "check_against_measurements": {"summary": "The barriers were compared with published measurements on 249 pairs, whatever face was measured and with a pair's two barriers related by its measured gap, and were 0.45 eV off for electrons and 0.53 for holes (root mean square), with the largest misses on wide gaps. Their differences between two substrates under one metal beat predicting none, though for electrons only narrowly without the gaps of over 5 eV, but those between two metals on one substrate didn't: they were 0.44 eV off against 0.38, though 70% of those measured at 0.2 eV or more had the right sign. The works were compared with those of 62 pairs, mostly from liquid drops on ceramics or glass and then raised by 28% (the median by which the solid metals' calculated surface energies exceed their liquids' measured surface tensions), and were 0.76 J/m² too high on average, most of all on nitrides, SiC and diamond, and their differences were worse than predicting none (1.04 against 0.54 J/m²). The dipole is unchecked. Where two metals' barriers were calculated to differ by 0.65 eV or more, the measured difference was typically a third of that, so a ranking of metals is the calculation's, and may not hold in real contacts. The 25 electron barriers that were calculated at 0.6 eV or less, with 1.5 eV or more for holes, were 0.5 eV too low on average. About a fifth of the library was added after this comparison: most of its magnets, ordered alloys and semimetals, every crystal of over 24 atoms, and those with Pr, Nd or a noble gas. Eleven electron barriers with those metals, seven of them Cr's, were then 0.77 eV off, or 0.43 without Cr on BN, which was 2.2 eV too low. Three more were stopped unfinished.", "properties": {"electron barrier": {"bar": "missed, with an error in a change of substrate of 0.63 eV, against a bar of 0.40 and 1.31 for predicting no change", "least_change_taken_as_resolved": "0.65 eV"}, "hole barrier": {"bar": "missed, with an error in a change of substrate of 0.80 eV, against a bar of 0.40 and 1.71 for predicting no change", "least_change_taken_as_resolved": "0.8 eV"}}, "failed": {"a barrier's change between two metals on one substrate": "an error of 0.44 eV, against a bar of 0.40 and 0.38 for predicting no change", "work of separation": "an error in a change of 1.04 J/m², against a bar of 0.45 and 0.54 for predicting no change"}}, "known_limit": "Against measurements of liquid metals on crystals with a gap, this method's works of separation did worse than predicting no change. They are those of ideal, clean faces, and can be many times the measured ones, above all on diamond, SiC and nitrides.", "warnings": ["Nothing tests how far the two crystals would react in time, or whether this interface could be grown. Other faces, endings or oxygen contents can give very different values."], "caution": "Some of these results are doubtful; see the notes after them.", "substrate": {"formula": "InPO4", "space_group": "Cmcm", "lattice_lengths_A": [5.329, 7.944, 6.783], "face": "(001)", "cells_in_the_ending": 2, "outer_planes_before_relaxing": "In, O₂ at 0.4 Å, P₂O₄ at 1.7 Å, O₂ at 3.0 Å", "on_the_relaxed_bare_face": "each element's outermost atom lies at a depth of 0.0 Å for O, 0.3 Å for In and 1.4 Å for P", "hse06_gap_eV": 4.53, "r2scan_rvv10_gap_without_spin_orbit_coupling_eV": 3.34, "spin_orbit_coupling_included": true, "bare_ionisation_energy_eV": null, "bare_electron_affinity_eV": null}, "film": {"formula": "Ni3Sn4", "space_group": "C2/m", "lattice_lengths_A": [12.135, 4.041, 5.201], "face": "(100)", "cells_in_the_ending": 1, "outer_planes_before_relaxing": "Ni, Sn at 0.8 Å, Sn at 2.0 Å, Ni at 2.5 Å", "on_the_relaxed_bare_face": "each element's outermost atom lies at a depth of 0.0 Å for Ni and 0.4 Å for Sn", "note": "The lattice lengths are the unstrained crystal's, and the bare levels the strained film's.", "bare_work_function_eV": 4.42}, "fit": "4 cells of Ni₃Sn₄(100) on 4 of InPO₄(001), with [021] along [1-10], in 84.7 Å² and 200 atoms; the film is strained by +2.5% and −1.7% in the plane and −0.2% along its normal", "values": {"electron_barrier_eV": 2.54, "hole_barrier_eV": 1.98, "work_of_separation_J_per_m2": null, "shortest_distance_across_A": 1.87, "interface_dipole_eV": null}, "standard_errors": {}, "definitions": {"electron_barrier_eV": "The substrate's conduction edge less the Fermi level.", "hole_barrier_eV": "The Fermi level less the substrate's valence edge.", "work_of_separation_J_per_m2": "The energy to part the interface into two relaxed slabs, with the film still strained.", "shortest_distance_across_A": "The shortest distance between an atom of the substrate and one of the film.", "interface_dipole_eV": "How far joining raises the film's levels against the substrate's, from where a common vacuum level puts them."}, "search": ["InPO₄(001) is made neutral by a partly filled outer plane, and ends, before relaxing and in 2 cells of its face, in In, O₂ at 0.4 Å, P₂O₄ at 1.7 Å, O₂ at 3.0 Å", "Ni₃Sn₄ ends, before relaxing and in one cell of its face, in Ni, Sn at 0.8 Å, Sn at 2.0 Å, Ni at 2.5 Å"], "other_endings": ["with Ni₃Sn₄ ending in Sn, Ni at 0.8 Å, Sn at 1.7 Å, Sn at 2.9 Å, the search's own cells rank 0.21 J/m² behind in the same DFT, and that pair was taken no further", "with Ni₃Sn₄ ending in Sn, Ni at 0.5 Å, Ni at 1.3 Å, Sn at 1.8 Å, the search's own cells rank 0.28 J/m² behind in the same DFT, and that pair was taken no further"], "bonding": "shortest distance across 1.87 Å (Ni–O, the film's atom first); contacts within 1.17 times their covalent radii and 0.7 Å of both atoms' shortest: Ni–O 4.7 per nm² at 1.87–1.95 Å, Ni–In 2.4 per nm² at 2.53–2.56 Å, Sn–In 2.4 per nm² at 2.79–3.19 Å", "structure": {"cell_A": [[-9.566, 0.0, 0.0], [3.629, -8.851, 0.0], [0.0, 0.0, 46.08]], "symbols": "In O O P O O P O O O O In In O O P O O P O O O O In In O O P O O P O O O O In In O O P O O P O O O O In In O O P O O P O O O O In In O O P O O P O O O O In In O O P O O P O O O O In In O O P O O P O O O O In In O O P O O P O O O O In In O O P O O P O O O O In In O O P O O P O O O O In In O O P O O P O O O O In Sn Sn Ni Ni Sn Sn Ni Sn Sn Ni Ni Sn Sn Ni Sn Sn Ni Ni Sn Sn Ni Sn Sn Ni Ni Sn Sn Ni Sn Sn Ni Ni Sn Sn Ni Sn Sn Ni Ni Sn Sn Ni Sn Sn Ni Ni Sn Sn Ni Sn Sn Ni Ni Sn Sn Ni", "substrate_atoms": 144, "positions_from_the_learned_potential_A": [[-5.1, -0.36, 7.27], [0.0, -2.37, 7.06], [1.85, -7.83, 7.03], [-5.38, -2.79, 8.49], [-5.81, -1.34, 8.99], [-6.59, -3.68, 8.36], [1.22, -7.33, 8.39], [0.96, -5.85, 8.39], [-0.14, -8.16, 8.47], [0.41, -3.25, 9.51], [2.05, -7.68, 9.61], [-4.84, -0.02, 10.39], [1.84, -4.61, 9.96], [-7.88, -1.06, 10.69], [-6.03, -5.55, 10.63], [-7.24, -1.62, 11.95], [-7.22, -3.16, 11.88], [-5.76, -1.07, 12.0], [-0.61, -5.97, 11.94], [-0.59, -7.55, 11.95], [0.86, -5.44, 11.89], [-7.87, -1.14, 13.24], [-6.06, -5.56, 13.24], [-4.78, -0.0, 13.64], [1.81, -4.43, 13.64], [0.12, -3.29, 14.05], [1.93, -7.71, 14.05], [-5.32, -2.85, 15.34], [-5.36, -1.29, 15.34], [-6.78, -3.4, 15.34], [1.28, -7.28, 15.34], [1.23, -5.71, 15.34], [-0.18, -7.83, 15.34], [0.12, -3.29, 16.63], [1.93, -7.71, 16.63], [-4.78, -0.0, 17.03], [1.81, -4.43, 17.03], [-7.87, -1.14, 17.44], [-6.06, -5.56, 17.44], [-7.22, -1.58, 18.73], [-7.17, -3.14, 18.73], [-5.75, -1.02, 18.73], [-0.62, -6.0, 18.73], [-0.57, -7.56, 18.73], [0.84, -5.45, 18.73], [-7.87, -1.14, 20.02], [-6.06, -5.56, 20.02], [-4.78, -0.0, 20.42], [1.81, -4.43, 20.42], [0.12, -3.29, 20.83], [1.93, -7.71, 20.83], [-5.33, -2.85, 22.12], [-5.38, -1.29, 22.13], [-6.79, -3.42, 22.12], [1.27, -7.31, 22.14], [1.21, -5.73, 22.11], [-0.17, -7.89, 22.16], [0.06, -3.32, 23.42], [1.97, -7.71, 23.42], [-4.9, -0.08, 23.98], [1.73, -4.47, 23.78], [-7.88, -1.18, 24.32], [-6.15, -5.56, 24.32], [-7.18, -1.72, 25.56], [-7.28, -3.3, 25.5], [-5.72, -1.29, 25.54], [-0.73, -6.1, 25.5], [-0.68, -7.61, 25.58], [0.74, -5.52, 25.53], [-7.84, -1.34, 26.9], [-5.92, -5.51, 26.89], [1.67, -4.59, 27.17], [-0.32, -0.36, 7.27], [-4.78, -2.37, 7.06], [-2.93, -7.83, 7.03], [-0.6, -2.79, 8.49], [-1.02, -1.34, 8.99], [-1.8, -3.68, 8.36], [-3.57, -7.33, 8.39], [-3.83, -5.85, 8.39], [-4.92, -8.16, 8.47], [-4.37, -3.25, 9.51], [-2.73, -7.68, 9.61], [-0.05, -0.02, 10.39], [-2.94, -4.61, 9.96], [-3.1, -1.06, 10.69], [-1.25, -5.55, 10.63], [-2.45, -1.62, 11.95], [-2.43, -3.16, 11.88], [-0.97, -1.07, 12.0], [-5.39, -5.97, 11.94], [-5.37, -7.55, 11.95], [-3.93, -5.44, 11.89], [-3.09, -1.14, 13.24], [-1.27, -5.56, 13.24], [0.0, 0.0, 13.64], [-2.97, -4.43, 13.64], [-4.66, -3.29, 14.05], [-2.85, -7.71, 14.05], [-0.53, -2.85, 15.34], [-0.58, -1.29, 15.34], [-2.0, -3.4, 15.34], [-3.5, -7.28, 15.34], [-3.55, -5.71, 15.34], [-4.97, -7.83, 15.34], [-4.66, -3.29, 16.63], [-2.85, -7.71, 16.63], [0.0, 0.0, 17.03], [-2.97, -4.43, 17.03], [-3.09, -1.14, 17.44], [-1.27, -5.56, 17.44], [-2.43, -1.58, 18.73], [-2.39, -3.14, 18.73], [-0.97, -1.02, 18.73], [-5.4, -6.0, 18.73], [-5.36, -7.56, 18.73], [-3.94, -5.45, 18.73], [-3.09, -1.14, 20.02], [-1.27, -5.56, 20.02], [0.0, 0.0, 20.42], [-2.97, -4.43, 20.42], [-4.66, -3.29, 20.83], [-2.85, -7.71, 20.83], [-0.53, -2.8, 22.11], [-0.53, -1.25, 22.15], [-2.01, -3.32, 22.06], [-3.5, -7.28, 22.12], [-3.53, -5.71, 22.11], [-4.97, -7.81, 22.13], [-4.66, -3.29, 23.41], [-2.87, -7.72, 23.42], [-5.83, -8.73, 23.94], [-2.91, -4.38, 23.69], [-3.11, -1.05, 24.32], [-1.34, -5.59, 24.21], [-2.25, -1.5, 25.46], [-2.14, -3.08, 25.3], [-0.89, -0.86, 25.52], [-5.3, -5.96, 25.49], [-5.08, -7.45, 25.51], [-3.94, -5.18, 25.43], [-2.89, -1.43, 26.9], [-1.43, -5.56, 26.8], [-3.18, -3.84, 26.92], [0.18, -7.57, 39.05], [0.25, -3.92, 38.14], [-1.21, -6.09, 37.32], [-7.03, -4.08, 36.63], [1.08, -6.23, 36.17], [1.05, -2.72, 34.99], [1.91, -5.0, 34.13], [2.76, -7.3, 33.26], [-6.84, -3.72, 32.14], [1.31, -5.88, 31.53], [2.04, -8.3, 30.88], [0.34, -3.82, 30.18], [0.68, -6.96, 29.08], [-1.71, -6.75, 28.29], [-3.12, -5.36, 39.05], [-3.05, -1.7, 38.14], [-4.51, -3.88, 37.32], [-0.77, -1.87, 36.63], [-2.21, -4.02, 36.17], [-2.25, -0.51, 34.99], [-1.39, -2.79, 34.13], [-0.52, -5.08, 33.29], [-0.51, -1.49, 32.16], [-1.94, -3.64, 31.59], [-1.14, -6.08, 30.9], [-3.01, -1.63, 30.32], [-2.75, -4.81, 29.47], [-5.02, -4.74, 28.43], [-0.15, -0.93, 39.05], [-6.02, -6.13, 38.14], [2.09, -8.3, 37.32], [-3.74, -6.29, 36.63], [-5.18, -8.45, 36.17], [-5.22, -4.93, 34.99], [-4.36, -7.21, 34.13], [-7.13, -0.65, 33.26], [-3.47, -6.01, 32.17], [-4.94, -8.12, 31.51], [-7.8, -1.64, 30.88], [-5.99, -6.09, 30.27], [-9.42, -0.32, 29.16], [-2.21, -0.42, 28.34], [-6.41, -3.15, 39.05], [-2.72, -8.34, 38.14], [-7.81, -1.66, 37.32], [-0.44, -8.51, 36.63], [-5.51, -1.81, 36.17], [-1.92, -7.15, 34.99], [-4.69, -0.57, 34.13], [-3.84, -2.87, 33.3], [-0.24, -8.14, 32.12], [-5.29, -1.43, 31.54], [-4.54, -3.9, 31.01], [-2.67, -8.27, 30.05], [-5.9, -2.54, 29.21], [-8.24, -2.4, 28.39]], "relaxed_positions_A": [[-5.1, -0.36, 7.27], [0.0, -2.37, 7.06], [1.85, -7.83, 7.03], [-5.38, -2.79, 8.49], [-5.81, -1.34, 8.99], [-6.59, -3.68, 8.36], [1.22, -7.33, 8.39], [0.96, -5.85, 8.39], [-0.14, -8.16, 8.47], [0.41, -3.25, 9.51], [2.05, -7.68, 9.61], [-4.84, -0.02, 10.39], [1.84, -4.61, 9.96], [-7.88, -1.06, 10.69], [-6.03, -5.55, 10.63], [-7.24, -1.62, 11.95], [-7.22, -3.16, 11.88], [-5.76, -1.07, 12.0], [-0.61, -5.97, 11.94], [-0.59, -7.55, 11.95], [0.86, -5.44, 11.89], [-7.87, -1.14, 13.24], [-6.06, -5.56, 13.24], [-4.78, 0.0, 13.64], [1.81, -4.43, 13.64], [0.12, -3.29, 14.05], [1.93, -7.71, 14.05], [-5.32, -2.85, 15.34], [-5.36, -1.29, 15.34], [-6.78, -3.4, 15.34], [1.28, -7.28, 15.34], [1.23, -5.71, 15.34], [-0.18, -7.83, 15.34], [0.12, -3.29, 16.63], [1.93, -7.71, 16.63], [-4.78, 0.0, 17.03], [1.81, -4.43, 17.03], [-7.87, -1.14, 17.44], [-6.06, -5.56, 17.44], [-7.22, -1.58, 18.73], [-7.17, -3.14, 18.73], [-5.75, -1.02, 18.73], [-0.62, -6.0, 18.73], [-0.57, -7.56, 18.73], [0.84, -5.45, 18.73], [-7.87, -1.14, 20.02], [-6.06, -5.56, 20.02], [-4.78, 0.0, 20.42], [1.81, -4.43, 20.42], [0.12, -3.29, 20.83], [1.93, -7.71, 20.83], [-5.33, -2.85, 22.12], [-5.39, -1.29, 22.13], [-6.79, -3.43, 22.13], [1.27, -7.32, 22.14], [1.19, -5.74, 22.11], [-0.18, -7.89, 22.17], [0.06, -3.32, 23.41], [1.98, -7.7, 23.41], [-4.89, -0.07, 23.96], [1.73, -4.47, 23.77], [-7.89, -1.18, 24.32], [-6.16, -5.55, 24.32], [-7.18, -1.72, 25.54], [-7.29, -3.3, 25.49], [-5.71, -1.32, 25.5], [-0.73, -6.1, 25.51], [-0.72, -7.61, 25.6], [0.74, -5.54, 25.52], [-7.81, -1.33, 26.89], [-5.94, -5.5, 26.88], [1.66, -4.57, 27.16], [-0.32, -0.36, 7.27], [-4.78, -2.37, 7.06], [-2.93, -7.83, 7.03], [-0.6, -2.79, 8.49], [-1.02, -1.34, 8.99], [-1.8, -3.68, 8.36], [-3.57, -7.33, 8.39], [-3.83, -5.85, 8.39], [-4.92, -8.16, 8.47], [-4.37, -3.25, 9.51], [-2.73, -7.68, 9.61], [-0.05, -0.02, 10.39], [-2.94, -4.61, 9.96], [-3.1, -1.06, 10.69], [-1.25, -5.55, 10.63], [-2.45, -1.62, 11.95], [-2.43, -3.16, 11.88], [-0.97, -1.07, 12.0], [-5.39, -5.97, 11.94], [-5.37, -7.55, 11.95], [-3.93, -5.44, 11.89], [-3.09, -1.14, 13.24], [-1.27, -5.56, 13.24], [0.0, 0.0, 13.64], [-2.97, -4.43, 13.64], [-4.66, -3.29, 14.05], [-2.85, -7.71, 14.05], [-0.53, -2.85, 15.34], [-0.58, -1.29, 15.34], [-2.0, -3.4, 15.34], [-3.5, -7.28, 15.34], [-3.55, -5.71, 15.34], [-4.97, -7.83, 15.34], [-4.66, -3.29, 16.63], [-2.85, -7.71, 16.63], [0.0, 0.0, 17.03], [-2.97, -4.43, 17.03], [-3.09, -1.14, 17.44], [-1.27, -5.56, 17.44], [-2.43, -1.58, 18.73], [-2.39, -3.14, 18.73], [-0.97, -1.02, 18.73], [-5.4, -6.0, 18.73], [-5.36, -7.56, 18.73], [-3.94, -5.45, 18.73], [-3.09, -1.14, 20.02], [-1.27, -5.56, 20.02], [0.0, 0.0, 20.42], [-2.97, -4.43, 20.42], [-4.66, -3.29, 20.83], [-2.85, -7.71, 20.83], [-0.52, -2.8, 22.11], [-0.51, -1.25, 22.15], [-2.01, -3.31, 22.06], [-3.5, -7.28, 22.12], [-3.53, -5.71, 22.11], [-4.97, -7.8, 22.12], [-4.66, -3.29, 23.41], [-2.87, -7.72, 23.42], [-5.83, -8.72, 23.93], [-2.91, -4.37, 23.69], [-3.1, -1.03, 24.31], [-1.34, -5.59, 24.23], [-2.25, -1.48, 25.45], [-2.14, -3.07, 25.29], [-0.89, -0.85, 25.52], [-5.31, -5.95, 25.49], [-5.08, -7.44, 25.5], [-3.96, -5.17, 25.43], [-2.9, -1.42, 26.89], [-1.44, -5.55, 26.8], [-3.22, -3.79, 26.9], [0.17, -7.61, 39.03], [0.23, -3.96, 38.11], [-1.23, -6.13, 37.3], [-7.05, -4.12, 36.6], [1.07, -6.27, 36.14], [1.03, -2.76, 34.96], [1.9, -5.04, 34.1], [2.75, -7.33, 33.26], [-6.85, -3.73, 32.13], [1.31, -5.9, 31.51], [2.04, -8.32, 30.86], [0.32, -3.84, 30.14], [0.7, -6.95, 29.06], [-1.72, -6.81, 28.25], [-3.13, -5.4, 39.03], [-3.07, -1.74, 38.11], [-4.53, -3.92, 37.3], [-0.78, -1.91, 36.6], [-2.23, -4.06, 36.14], [-2.27, -0.55, 34.96], [-1.4, -2.83, 34.1], [-0.53, -5.11, 33.3], [-0.49, -1.51, 32.14], [-1.95, -3.66, 31.58], [-1.14, -6.09, 30.89], [-3.02, -1.65, 30.35], [-2.74, -4.84, 29.44], [-5.04, -4.73, 28.44], [-0.16, -0.97, 39.03], [-6.04, -6.17, 38.11], [2.07, -8.34, 37.3], [-3.75, -6.33, 36.6], [-5.2, -8.49, 36.14], [-5.23, -4.97, 34.96], [-4.37, -7.25, 34.1], [-7.14, -0.67, 33.27], [-3.47, -6.02, 32.17], [-4.95, -8.13, 31.52], [-7.77, -1.63, 30.83], [-5.98, -6.09, 30.27], [-9.39, -0.26, 29.14], [-2.24, -0.45, 28.37], [-6.43, -3.19, 39.03], [-2.74, -8.38, 38.11], [-7.82, -1.7, 37.3], [-0.45, -8.55, 36.6], [-5.53, -1.85, 36.14], [-1.94, -7.19, 34.96], [-4.7, -0.61, 34.1], [-3.85, -2.91, 33.31], [-0.24, -8.15, 32.13], [-5.3, -1.47, 31.57], [-4.54, -3.91, 30.98], [-2.66, -8.28, 30.07], [-5.85, -2.46, 29.15], [-8.27, -2.38, 28.37]], "largest_force_eV_per_A": 0.039}, "notes_on_the_results": {"warnings": ["InPO₄'s bare levels, and so the dipole, are those of its partly filled plane, and may be far from a real surface's. So may the line-up, where the crystals hardly bond.", "Alone, the slab of InPO₄ has rearranged, moving an atom of In by 3.0 Å. Its bare levels are that slab's, and the work is measured against it.", "Alone, the slab of Ni₃Sn₄ has rearranged, moving an atom of Ni by 2.5 Å. Its bare levels are that slab's, and the work is measured against it.", "The joined cell is the search's own, and wasn't started again from the lower bare slabs, so it may not be the lowest. A lower one would have a higher work, and could have another line-up and dipole.", "The comparison with measurements had each search's own bare slabs and joined cell, so it doesn't test a work that is found this way."], "why_null": "Values of bare_ionisation_energy_eV, bare_electron_affinity_eV, work_of_separation_J_per_m2 and interface_dipole_eV that aren't known to be sound are left out."}, "run_times": ["structure search with the learned potential PET-MAD and D3 (200 atoms): 774 s on 16 vCPUs (AMD EPYC).", "r²SCAN+rVV10 potentials and edges of a bulk crystal in our DFT code (12 atoms): 8 s on 16 vCPUs (AMD EPYC).", "HSE06 band edges of a bulk crystal in our DFT code (12 atoms): 18 s on 16 vCPUs (AMD EPYC).", "r²SCAN+rVV10 relaxation of a slab in our DFT code, 7 runs (56 to 200 atoms): 91 to 655 s each on 16 vCPUs (Intel Xeon).", "r²SCAN+rVV10 single point of a slab in our DFT code, 3 runs (200 atoms): 169 to 391 s each on 60 vCPUs (AMD EPYC, Intel Xeon).", "r²SCAN+rVV10 single point of a slab in our DFT code, 4 runs (56 to 144 atoms): 115 to 210 s each on 16 vCPUs (Intel Xeon).", "r²SCAN+rVV10 single point of the table's slab in our DFT code (144 atoms): 281 s on 16 vCPUs (Intel Xeon).", "r²SCAN+rVV10 relaxation of the film that starts from the table's slab in our DFT code (56 atoms): 57 s on 16 vCPUs (Intel Xeon).", "r²SCAN+rVV10 single point of the film that starts from the table's slab in our DFT code (56 atoms): 71 s on 16 vCPUs (Intel Xeon).", "HSE06 band edges of InPO₄, at listed points and over the zone, in our DFT code (12 atoms): 13 s on 16 vCPUs (AMD EPYC)."]}